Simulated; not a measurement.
{"material": "Pm-3m Ca₃PN(110) on Pnma YScO₃(001)", "family": "junctions of semiconductors and insulators", "design": {"substrate": "YScO3", "film": "Ca3PN", "fit": 1}, "method": "One abrupt interface between two stoichiometric slabs in vacuum, at 0 K, with the film strained to the substrate. Indices are on the axes of each space group's standard setting. Each crystal was relaxed beforehand in r²SCAN+rVV10 in VASP. The learned potential PET-MAD ranked its faces and endings, and with D3 chose the arrangement, and but for magnetic metals and some other magnets set the film's thinning and inner displacements and each slab's far face, which DFT holds as they are. r²SCAN+rVV10 in our DFT code (PAW, 480 eV, dipole correction) relaxed up to 6 Å on each side of the interface, and the same atoms of each slab alone, for up to three pairs of endings. The values are those of the pair with the highest work of separation less the cost of its two cuts, which is the potential's less what the bare slabs gain in DFT. Band edges are those of the unstrained bulk crystals in HSE06, plus any spin–orbit shift from r²SCAN in VASP, lined up by the atoms' potentials in each slab's middle, and followed to the interface along any field there.", "check_against_measurements": {"summary": "The valence offsets were compared with published measurements on 103 pairs, whatever face was measured, and the conduction offsets on 40, many of them derived from measured gaps. They were 0.91 and 0.93 eV off (root mean square). Half of the valence offsets were within 0.38 eV, but 19 missed by over 1 eV, and the worst by 3.9 eV. Sorted afterwards, those with a face that is said to be made neutral by a partly filled plane, or with a warning of a field, did no better than predicting no change, and those with a gap of over 6 eV were about 1.2 eV off. The work and the dipole are unchecked. About a fifth of the library was added after this comparison: most of its magnets, ordered alloys and semimetals, every crystal of over 24 atoms, and those with Pr, Nd or a noble gas.", "properties": {"valence offset": {"bar": "missed, with a mean error in a change of 0.92 eV, against a bar of 0.35 and 1.76 for predicting no change", "least_change_taken_as_resolved": "0.95 eV"}, "conduction offset": {"bar": "missed, with a mean error in a change of 0.70 eV, against a bar of 0.35 and 1.42 for predicting no change", "least_change_taken_as_resolved": "0.95 eV"}}}, "warnings": ["Nothing tests how far the two crystals would react in time, or whether this interface could be grown. Other faces, endings or oxygen contents can give very different values."], "caution": "Some of these results are doubtful; see the notes after them.", "substrate": {"formula": "YScO3", "space_group": "Pnma", "lattice_lengths_A": [5.715, 7.888, 5.417], "face": "(001)", "cells_in_the_ending": 1, "outer_planes_before_relaxing": "O₂, O at 0.3 Å, Y₂Sc₂ at 1.0 Å, O at 1.7 Å", "on_the_relaxed_bare_face": "each element's outermost atom lies at a depth of 0.0 Å for O, 0.5 Å for Y and 0.8 Å for Sc", "hse06_gap_eV": 6.3, "r2scan_rvv10_gap_without_spin_orbit_coupling_eV": 5.03, "spin_orbit_coupling_included": true, "bare_ionisation_energy_eV": 6.75, "bare_electron_affinity_eV": 0.45}, "film": {"formula": "Ca3PN", "space_group": "Pm-3m", "lattice_lengths_A": [4.697, 4.697, 4.697], "face": "(110)", "cells_in_the_ending": 1, "outer_planes_before_relaxing": "Ca, CaPN at 1.7 Å (the cut goes through a plane of Ca₂, and leaves it partly filled, with Ca)", "on_the_relaxed_bare_face": "each element's outermost atom lies at a depth of 0.0 Å for Ca, 1.0 Å for N and 1.3 Å for P", "note": "The lattice lengths are the unstrained crystal's, and the bare levels the strained film's.", "hse06_gap_eV": 1.62, "r2scan_rvv10_gap_without_spin_orbit_coupling_eV": 1.11, "spin_orbit_coupling_included": false, "bare_ionisation_energy_eV": 1.99, "bare_electron_affinity_eV": 0.37}, "fit": "3 cells of Ca₃PN(110) on 2 of YScO₃(001), with [1-11] along [010], in 90.2 Å² and 245 atoms; the film is strained by −0.7% and −3.0% in the plane and +1.1% along its normal", "values": {"valence_offset_eV": 4.23, "conduction_offset_eV": -0.46, "work_of_separation_J_per_m2": 0.93, "shortest_distance_across_A": 2.25, "interface_dipole_eV": -0.53, "alignment": "straddling (type I), with the lower conduction edge in Ca₃PN and the higher valence edge in Ca₃PN"}, "standard_errors": {}, "definitions": {"valence_offset_eV": "The film's valence edge less the substrate's.", "conduction_offset_eV": "The film's conduction edge less the substrate's.", "work_of_separation_J_per_m2": "The energy to part the interface into two relaxed slabs, with the film still strained.", "shortest_distance_across_A": "The shortest distance between an atom of the substrate and one of the film.", "interface_dipole_eV": "How far joining raises the film's levels against the substrate's, from where a common vacuum level puts them."}, "search": ["the learned potential PET-MAD, with D3's dispersion, relaxed 32 placings, and has a work of separation of 1.04 J/m² for this one", "YScO₃ ends, before relaxing and in one cell of its face, in O₂, O at 0.3 Å, Y₂Sc₂ at 1.0 Å, O at 1.7 Å", "Ca₃PN ends, before relaxing and in one cell of its face, in Ca, CaPN at 1.7 Å (the cut goes through a plane of Ca₂, and leaves it partly filled, with Ca)"], "other_endings": [], "bonding": "shortest distance across 2.25 Å (Ca–O, the film's atom first); contacts within 1.17 times their covalent radii and 0.7 Å of both atoms' shortest: Ca–O 5.5 per nm² at 2.25–2.45 Å, P–Y 1.1 per nm² at 3.01 Å", "structure": {"cell_A": [[0.0, 7.888, 0.0], [-11.43, 0.0, 0.0], [0.0, 0.0, 56.0]], "symbols": "O O O Y Sc Sc Y O O O O O O Y Sc Sc Y O O O O O O Y Sc Sc Y O O O O O O Y Sc Sc Y O O O O O O Y Sc Sc Y O O O O O O Y Sc Sc Y O O O O O O Y Sc Sc Y O O O O O O Y Sc Sc Y O O O O O O Y Sc Sc Y O O O O O O Y Sc Sc Y O O O O O O Y Sc Sc Y O O O O O O Y Sc Sc Y O O O O O O Y Sc Sc Y O O O O O O Y Sc Sc Y O O O Ca Ca P N Ca Ca Ca P N Ca Ca Ca P N Ca Ca Ca P N Ca Ca Ca P N Ca Ca Ca P N Ca Ca Ca P N Ca Ca Ca P N Ca Ca Ca P N Ca Ca Ca P N Ca Ca Ca P N Ca Ca Ca P N Ca Ca Ca P N Ca Ca Ca P N Ca Ca Ca P N Ca Ca Ca P N Ca Ca Ca P N Ca Ca Ca P N Ca Ca Ca P N Ca Ca Ca P N Ca Ca Ca P N Ca", "substrate_atoms": 140, "positions_from_the_learned_potential_A": [[-3.63, 3.76, 6.93], [-3.62, 0.18, 6.93], [-5.39, 5.92, 7.2], [-2.64, 1.97, 7.67], [-5.49, 7.85, 7.72], [-5.49, 3.98, 7.71], [-3.11, 5.92, 7.7], [-0.37, 1.97, 7.96], [-1.65, 4.49, 8.78], [-1.65, 7.34, 8.79], [-4.63, 4.36, 9.47], [-4.63, 7.46, 9.47], [-3.18, 1.97, 9.74], [-0.36, 5.91, 10.25], [-2.81, 7.87, 10.42], [-2.81, 3.96, 10.42], [-5.33, 1.97, 10.53], [-2.52, 5.92, 11.12], [-1.1, 3.38, 11.46], [-1.1, 0.57, 11.46], [-3.96, 3.41, 12.09], [-3.96, 0.53, 12.09], [-5.39, 5.92, 12.41], [-2.49, 1.97, 13.01], [-5.71, 0.0, 13.12], [-5.71, 3.94, 13.12], [-3.22, 5.92, 13.22], [-0.33, 1.97, 13.82], [-1.76, 4.48, 14.14], [-1.76, 7.36, 14.14], [-4.61, 4.48, 14.8], [-4.61, 7.36, 14.8], [-3.18, 1.97, 15.12], [-0.36, 5.92, 15.72], [-2.86, 0.0, 15.82], [-2.86, 3.94, 15.82], [-5.35, 1.97, 15.93], [-2.53, 5.92, 16.53], [-1.1, 3.41, 16.85], [-1.1, 0.53, 16.85], [-3.96, 3.41, 17.51], [-3.96, 0.53, 17.51], [-5.39, 5.92, 17.83], [-2.49, 1.97, 18.43], [-5.71, 0.0, 18.53], [-5.71, 3.94, 18.53], [-3.22, 5.92, 18.64], [-0.33, 1.97, 19.24], [-1.76, 4.48, 19.56], [-1.76, 7.36, 19.56], [-4.57, 4.52, 20.18], [-4.56, 7.32, 20.18], [-3.18, 1.97, 20.57], [-0.34, 5.91, 21.13], [-2.89, 0.0, 21.17], [-2.9, 3.97, 21.21], [-5.37, 1.96, 21.32], [-2.46, 5.94, 21.92], [-1.08, 3.45, 22.27], [-1.12, 0.57, 22.29], [-4.05, 3.29, 22.82], [-3.99, 0.44, 22.93], [-5.29, 5.89, 23.54], [-2.52, 1.98, 23.7], [-5.93, 7.88, 23.77], [-5.81, 3.86, 23.81], [-3.1, 6.19, 23.95], [-0.22, 2.07, 24.66], [-2.16, 4.29, 24.69], [-2.07, 0.02, 24.85], [-9.34, 3.76, 6.93], [-9.34, 0.18, 6.93], [-11.1, 5.92, 7.2], [-8.35, 1.97, 7.67], [-11.21, 7.85, 7.72], [-11.21, 3.98, 7.71], [-8.82, 5.92, 7.7], [-6.08, 1.97, 7.96], [-7.37, 4.49, 8.78], [-7.36, 7.34, 8.79], [-10.35, 4.36, 9.47], [-10.34, 7.46, 9.47], [-8.9, 1.97, 9.74], [-6.07, 5.91, 10.25], [-8.53, 7.87, 10.42], [-8.53, 3.96, 10.42], [-11.05, 1.97, 10.53], [-8.23, 5.92, 11.12], [-6.82, 3.38, 11.46], [-6.82, 0.57, 11.46], [-9.67, 3.41, 12.09], [-9.67, 0.53, 12.09], [-11.1, 5.92, 12.41], [-8.21, 1.97, 13.01], [0.0, 0.0, 13.12], [0.0, 3.94, 13.12], [-8.94, 5.92, 13.22], [-6.04, 1.97, 13.82], [-7.47, 4.48, 14.14], [-7.47, 7.36, 14.14], [-10.33, 4.48, 14.8], [-10.33, 7.36, 14.8], [-8.9, 1.97, 15.12], [-6.08, 5.92, 15.72], [-8.57, 0.0, 15.82], [-8.57, 3.94, 15.82], [-11.07, 1.97, 15.93], [-8.25, 5.92, 16.53], [-6.82, 3.41, 16.85], [-6.82, 0.53, 16.85], [-9.67, 3.41, 17.51], [-9.67, 0.53, 17.51], [-11.1, 5.92, 17.83], [-8.21, 1.97, 18.43], [0.0, 0.0, 18.53], [0.0, 3.94, 18.53], [-8.94, 5.92, 18.64], [-6.04, 1.97, 19.24], [-7.47, 4.48, 19.56], [-7.47, 7.36, 19.56], [-10.35, 4.42, 20.29], [-10.34, 7.37, 20.27], [-8.88, 1.98, 20.6], [-6.12, 5.92, 21.08], [-8.59, 0.02, 21.3], [-8.56, 3.91, 21.27], [-11.05, 2.0, 21.33], [-8.31, 5.91, 21.94], [-6.67, 3.69, 22.05], [-6.64, 0.24, 21.98], [-9.64, 3.58, 23.16], [-9.78, 0.66, 22.98], [-11.12, 5.98, 23.61], [-8.43, 1.96, 24.47], [-0.12, 0.1, 23.95], [-0.24, 4.0, 23.99], [-8.8, 5.67, 24.01], [-6.25, 1.91, 24.23], [-7.49, 4.17, 24.94], [-7.74, 7.49, 24.66], [-7.11, 7.06, 49.07], [-6.6, 3.77, 48.18], [-8.4, 1.32, 47.7], [-8.25, 5.44, 48.04], [-9.41, 3.87, 46.47], [-7.53, 6.41, 46.05], [-8.31, 1.41, 44.61], [-6.44, 3.96, 44.5], [-10.25, 2.67, 44.62], [-7.38, 6.63, 42.93], [-9.28, 4.0, 42.93], [-6.43, 4.0, 41.25], [-8.33, 1.37, 41.25], [-8.33, 5.31, 41.25], [-9.28, 4.0, 39.58], [-7.38, 6.63, 39.58], [-8.33, 1.37, 37.9], [-6.43, 4.0, 37.9], [-10.24, 2.68, 37.9], [-7.38, 6.63, 36.22], [-9.28, 4.0, 36.22], [-6.43, 4.0, 34.54], [-8.33, 1.37, 34.54], [-8.33, 5.31, 34.54], [-9.28, 4.0, 32.86], [-7.38, 6.63, 32.86], [-8.41, 1.27, 30.99], [-6.38, 3.9, 31.41], [-10.26, 2.68, 31.17], [-7.2, 6.1, 29.77], [-9.38, 3.85, 29.24], [-6.65, 3.83, 27.16], [-8.48, 1.55, 27.62], [-8.3, 5.49, 27.9], [-7.19, 7.1, 26.79], [-10.92, 1.8, 49.07], [-10.41, 6.4, 48.18], [-0.78, 3.95, 47.7], [-0.63, 0.18, 48.04], [-1.79, 6.5, 46.47], [-11.34, 1.15, 46.05], [-0.69, 4.04, 44.61], [-10.25, 6.59, 44.5], [-2.63, 5.3, 44.62], [-11.19, 1.37, 42.93], [-1.66, 6.63, 42.93], [-10.24, 6.63, 41.25], [-0.71, 4.0, 41.25], [-0.71, 0.06, 41.25], [-1.66, 6.63, 39.58], [-11.19, 1.37, 39.58], [-0.71, 4.0, 37.9], [-10.24, 6.63, 37.9], [-2.62, 5.31, 37.9], [-11.19, 1.37, 36.22], [-1.66, 6.63, 36.22], [-10.24, 6.63, 34.54], [-0.71, 4.0, 34.54], [-0.71, 0.06, 34.54], [-1.66, 6.63, 32.86], [-11.19, 1.37, 32.86], [-0.57, 4.24, 31.23], [-10.22, 6.67, 31.36], [-2.65, 5.29, 31.19], [-0.36, 1.44, 29.83], [-1.9, 6.55, 29.32], [-10.32, 6.69, 28.1], [-0.67, 4.15, 28.31], [-0.76, 0.23, 27.96], [-11.21, 1.94, 26.88], [-3.3, 4.43, 49.07], [-2.79, 1.14, 48.18], [-4.59, 6.58, 47.7], [-4.44, 2.81, 48.04], [-5.6, 1.24, 46.47], [-3.72, 3.78, 46.05], [-4.5, 6.67, 44.61], [-2.63, 1.33, 44.5], [-6.44, 0.04, 44.62], [-3.57, 4.0, 42.93], [-5.47, 1.37, 42.93], [-2.62, 1.37, 41.25], [-4.52, 6.63, 41.25], [-4.52, 2.68, 41.25], [-5.47, 1.37, 39.58], [-3.57, 4.0, 39.58], [-4.52, 6.63, 37.9], [-2.62, 1.37, 37.9], [-6.43, 0.06, 37.9], [-3.57, 4.0, 36.22], [-5.47, 1.37, 36.22], [-2.62, 1.37, 34.54], [-4.52, 6.63, 34.54], [-4.52, 2.68, 34.54], [-5.47, 1.37, 32.86], [-3.57, 4.0, 32.86], [-4.47, 6.69, 31.26], [-2.73, 1.3, 31.47], [-6.44, 0.01, 31.08], [-3.65, 3.67, 29.7], [-5.55, 1.21, 29.15], [-2.89, 0.68, 27.05], [-4.61, 6.41, 27.87], [-4.33, 2.59, 27.62], [-3.01, 4.23, 26.8]], "relaxed_positions_A": [[-3.63, 3.76, 6.93], [-3.62, 0.18, 6.93], [-5.39, 5.92, 7.2], [-2.64, 1.97, 7.67], [-5.49, 7.85, 7.72], [-5.49, 3.98, 7.71], [-3.11, 5.92, 7.7], [-0.37, 1.97, 7.96], [-1.65, 4.49, 8.78], [-1.65, 7.34, 8.79], [-4.63, 4.36, 9.47], [-4.63, 7.46, 9.47], [-3.18, 1.97, 9.74], [-0.36, 5.91, 10.25], [-2.81, 7.87, 10.42], [-2.81, 3.96, 10.42], [-5.33, 1.97, 10.53], [-2.52, 5.92, 11.12], [-1.1, 3.38, 11.46], [-1.1, 0.57, 11.46], [-3.96, 3.41, 12.09], [-3.96, 0.53, 12.09], [-5.39, 5.92, 12.41], [-2.49, 1.97, 13.01], [-5.71, 0.0, 13.12], [-5.71, 3.94, 13.12], [-3.22, 5.92, 13.22], [-0.33, 1.97, 13.82], [-1.76, 4.48, 14.14], [-1.76, 7.36, 14.14], [-4.61, 4.48, 14.8], [-4.61, 7.36, 14.8], [-3.18, 1.97, 15.12], [-0.36, 5.92, 15.72], [-2.86, 0.0, 15.82], [-2.86, 3.94, 15.82], [-5.35, 1.97, 15.93], [-2.53, 5.92, 16.53], [-1.1, 3.41, 16.85], [-1.1, 0.53, 16.85], [-3.96, 3.41, 17.51], [-3.96, 0.53, 17.51], [-5.39, 5.92, 17.83], [-2.49, 1.97, 18.43], [-5.71, 0.0, 18.53], [-5.71, 3.94, 18.53], [-3.22, 5.92, 18.64], [-0.33, 1.97, 19.24], [-1.76, 4.48, 19.56], [-1.76, 7.36, 19.56], [-4.55, 4.53, 20.15], [-4.55, 7.31, 20.15], [-3.18, 1.98, 20.54], [-0.32, 5.91, 21.17], [-2.88, 0.01, 21.16], [-2.9, 3.97, 21.21], [-5.37, 1.95, 21.36], [-2.47, 5.94, 21.91], [-1.07, 3.48, 22.24], [-1.11, 0.57, 22.27], [-4.05, 3.29, 22.79], [-3.99, 0.45, 22.89], [-5.29, 5.88, 23.43], [-2.52, 1.99, 23.72], [-5.93, 7.86, 23.75], [-5.81, 3.88, 23.79], [-3.12, 6.2, 23.94], [-0.27, 2.08, 24.62], [-2.18, 4.29, 24.65], [-2.09, 0.02, 24.82], [-9.34, 3.76, 6.93], [-9.34, 0.18, 6.93], [-11.1, 5.92, 7.2], [-8.35, 1.97, 7.67], [-11.21, 7.85, 7.72], [-11.21, 3.98, 7.71], [-8.82, 5.92, 7.7], [-6.08, 1.97, 7.96], [-7.37, 4.49, 8.78], [-7.36, 7.34, 8.79], [-10.35, 4.36, 9.47], [-10.34, 7.46, 9.47], [-8.9, 1.97, 9.74], [-6.07, 5.91, 10.25], [-8.53, 7.87, 10.42], [-8.53, 3.96, 10.42], [-11.05, 1.97, 10.53], [-8.23, 5.92, 11.12], [-6.82, 3.38, 11.46], [-6.82, 0.57, 11.46], [-9.67, 3.41, 12.09], [-9.67, 0.53, 12.09], [-11.1, 5.92, 12.41], [-8.21, 1.97, 13.01], [0.0, 0.0, 13.12], [0.0, 3.94, 13.12], [-8.94, 5.92, 13.22], [-6.04, 1.97, 13.82], [-7.47, 4.48, 14.14], [-7.47, 7.36, 14.14], [-10.33, 4.48, 14.8], [-10.33, 7.36, 14.8], [-8.9, 1.97, 15.12], [-6.08, 5.92, 15.72], [-8.57, 0.0, 15.82], [-8.57, 3.94, 15.82], [-11.07, 1.97, 15.93], [-8.25, 5.92, 16.53], [-6.82, 3.41, 16.85], [-6.82, 0.53, 16.85], [-9.67, 3.41, 17.51], [-9.67, 0.53, 17.51], [-11.1, 5.92, 17.83], [-8.21, 1.97, 18.43], [0.0, 0.0, 18.53], [0.0, 3.94, 18.53], [-8.94, 5.92, 18.64], [-6.04, 1.97, 19.24], [-7.47, 4.48, 19.56], [-7.47, 7.36, 19.56], [-10.34, 4.43, 20.26], [-10.33, 7.35, 20.24], [-8.87, 1.98, 20.59], [-6.12, 5.91, 21.1], [-8.6, 0.02, 21.32], [-8.56, 3.92, 21.29], [-11.04, 2.01, 21.37], [-8.32, 5.91, 21.95], [-6.65, 3.72, 22.0], [-6.64, 0.2, 21.94], [-9.65, 3.58, 23.14], [-9.78, 0.67, 22.97], [-11.14, 5.99, 23.56], [-8.4, 1.96, 24.48], [-0.14, 0.1, 23.97], [-0.26, 4.02, 23.99], [-8.81, 5.66, 24.05], [-6.25, 1.91, 24.05], [-7.47, 4.15, 24.9], [-7.71, 7.48, 24.63], [-7.12, 7.04, 49.07], [-6.62, 3.75, 48.18], [-8.42, 1.3, 47.69], [-8.27, 5.42, 48.04], [-9.42, 3.85, 46.46], [-7.55, 6.39, 46.04], [-8.32, 1.39, 44.6], [-6.46, 3.94, 44.5], [-10.26, 2.65, 44.61], [-7.4, 6.61, 42.93], [-9.3, 3.98, 42.93], [-6.44, 3.98, 41.25], [-8.35, 1.35, 41.25], [-8.35, 5.29, 41.25], [-9.3, 3.98, 39.57], [-7.4, 6.61, 39.57], [-8.35, 1.35, 37.89], [-6.44, 3.98, 37.89], [-10.25, 2.66, 37.89], [-7.4, 6.61, 36.21], [-9.3, 3.98, 36.21], [-6.44, 3.98, 34.53], [-8.35, 1.35, 34.53], [-8.35, 5.29, 34.53], [-9.3, 3.98, 32.85], [-7.4, 6.61, 32.85], [-8.42, 1.26, 31.05], [-6.39, 3.84, 31.29], [-10.28, 2.66, 31.13], [-7.26, 6.1, 29.76], [-9.39, 3.82, 29.22], [-6.63, 3.85, 27.17], [-8.5, 1.59, 27.47], [-8.3, 5.5, 27.83], [-7.17, 7.13, 26.78], [-10.93, 1.78, 49.07], [-10.43, 6.38, 48.18], [-0.8, 3.93, 47.69], [-0.65, 0.16, 48.04], [-1.8, 6.48, 46.46], [-11.36, 1.13, 46.04], [-0.7, 4.02, 44.6], [-10.27, 6.57, 44.5], [-2.64, 5.28, 44.61], [-11.21, 1.35, 42.93], [-1.68, 6.61, 42.93], [-10.25, 6.61, 41.25], [-0.73, 3.98, 41.25], [-0.73, 0.04, 41.25], [-1.68, 6.61, 39.57], [-11.21, 1.35, 39.57], [-0.73, 3.98, 37.89], [-10.25, 6.61, 37.89], [-2.63, 5.29, 37.89], [-11.21, 1.35, 36.21], [-1.68, 6.61, 36.21], [-10.25, 6.61, 34.53], [-0.73, 3.98, 34.53], [-0.73, 0.04, 34.53], [-1.68, 6.61, 32.85], [-11.21, 1.35, 32.85], [-0.58, 4.22, 31.23], [-10.23, 6.65, 31.28], [-2.66, 5.27, 31.15], [-0.36, 1.43, 29.8], [-1.9, 6.56, 29.34], [-10.34, 6.67, 28.07], [-0.68, 4.15, 28.28], [-0.76, 0.23, 27.9], [-11.22, 1.96, 26.83], [-3.31, 4.41, 49.07], [-2.81, 1.12, 48.18], [-4.61, 6.56, 47.69], [-4.46, 2.79, 48.04], [-5.61, 1.22, 46.46], [-3.74, 3.76, 46.04], [-4.51, 6.65, 44.6], [-2.65, 1.31, 44.5], [-6.45, 0.02, 44.61], [-3.59, 3.98, 42.93], [-5.49, 1.35, 42.93], [-2.63, 1.35, 41.25], [-4.54, 6.61, 41.25], [-4.54, 2.66, 41.25], [-5.49, 1.35, 39.57], [-3.59, 3.98, 39.57], [-4.54, 6.61, 37.89], [-2.63, 1.35, 37.89], [-6.44, 0.04, 37.89], [-3.59, 3.98, 36.21], [-5.49, 1.35, 36.21], [-2.63, 1.35, 34.53], [-4.54, 6.61, 34.53], [-4.54, 2.66, 34.53], [-5.49, 1.35, 32.85], [-3.59, 3.98, 32.85], [-4.49, 6.66, 31.3], [-2.76, 1.28, 31.39], [-6.46, -0.02, 31.04], [-3.63, 3.68, 29.68], [-5.53, 1.23, 29.22], [-2.9, 0.67, 27.04], [-4.6, 6.39, 27.84], [-4.34, 2.59, 27.55], [-2.99, 4.25, 26.77]], "largest_force_eV_per_A": 0.026}, "notes_on_the_results": {"warnings": ["Alone, the slab of Ca₃PN has states deep in its gap, as a face that isn't fully reconstructed does. Its bare levels, the dipole and the work may therefore be far from a real surface's, and so may the line-up where the crystals hardly bond."]}, "run_times": ["structure search with the learned potential PET-MAD and D3 (245 atoms): 352 s on 16 vCPUs (Intel Xeon).", "r²SCAN+rVV10 potentials and edges of a bulk crystal in our DFT code, 2 runs (5 to 20 atoms): 4 to 13 s each on 16 vCPUs (AMD EPYC).", "HSE06 band edges of a bulk crystal in our DFT code (20 atoms): 14 s on 60 vCPUs (AMD EPYC).", "HSE06 band edges of a bulk crystal in our DFT code (5 atoms): 7 s on 16 vCPUs (AMD EPYC).", "r²SCAN+rVV10 relaxation of a slab in our DFT code, 2 runs (140 to 245 atoms): 83 to 1,772 s each on 16 vCPUs (AMD EPYC, Intel Xeon).", "r²SCAN+rVV10 single point of a slab in our DFT code, 2 runs (140 to 245 atoms): 84 to 723 s each on 16 vCPUs (AMD EPYC, Intel Xeon).", "r²SCAN+rVV10 relaxation of a slab in our DFT code (105 atoms): 166 s on 16 vCPUs (AMD EPYC).", "r²SCAN+rVV10 single point of a slab in our DFT code (105 atoms): 218 s on 16 vCPUs (AMD EPYC)."]}